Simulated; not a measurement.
{"reaction": "Ru(C6H6) + SiH2Cl2 → RuH(SiHCl2)(C6H6)", "what": "Oxidative addition in the gas: the metal inserts into the Si–H bond of SiH2Cl2.", "abbreviations": {"C6H6": "benzene, C6H6"}, "about": "One reaction of two uncharged molecules in the gas. The first is a precursor for atomic layer or chemical vapour deposition, a fragment of one or the product of its earlier exchanges, and the other a co-reactant, etchant, by-product or radical that it may meet. Such reactions run where doses overlap, and are only analogues of those on a surface. The reaction was listed by rule, so the same pair may react faster in another way, and its molecules may never have been made. Each is taken as a monomer, though some, such as BH3 and many of Al's, dimerise. Formulas show which atoms are joined, and no multiple bonds.", "method": {"program": "PySCF 2.15.1, in Gaussian basis sets with density fitting. Elements beyond Kr have scalar-relativistic core potentials, and lighter ones no relativity.", "search": "The learned potential OrbMol-v2 searched each molecule's shapes, conformers and spins. It sought the path from random guesses with the bonds half made, and by drawing the free molecules together, and followed each saddle down on both sides. Isomers of one complex are taken to interconvert freely.", "structures": "The lowest few forms of each molecule and the lowest path's saddles were relaxed in ωB97X-D3(BJ), in def2-TZVP with def2-SVP on C and H. So were that path's intermediates, and the reactants' complex and the deepest one where the potential binds them by over 34 kJ/mol, in one whole spin. That functional also gave the harmonic vibrations (by finite differences), the dipoles, the Mayer bond orders and the Hirshfeld charges, whose free atoms are spherical, spin-restricted Hartree–Fock ones. A structure that is marked as repeated is ωB97X-V's instead, as are its vibrations.", "energies": "Single points on those structures in def2-TZVPD, with no counterpoise correction. ωB97M-V is the main method, and each molecule has the spin that is lowest in it. Open shells are unrestricted, and so is a singlet saddle, pair's complex or molecule with a partly filled d shell, where ωB97X-D3(BJ) finds that lower. Those states were tested for stability only in that functional, from which the others start. The d⁰ molecules of Cr, Ru and Os were tested too, unless a doubt says otherwise, but are taken as open shells only where all four functionals prefer that by 8 kJ/mol or more, since exact exchange favours it. Other singlet molecules are restricted and untested. r²SCAN has no exact exchange, and usually puts barriers too low. Spin–orbit coupling is left out, but for the levels of free O, OH and halogen atoms, which are from separate first-order PBE0 runs in our DFT code.", "CCSD(T)": "On restricted Hartree–Fock orbitals with a frozen core, in def2-TZVPP, plus MP2's change on going to def2-QZVPP. It isn't extrapolated to a complete basis. Transition metals' outer s and p shells, and the d shells of Ga to Br and In to I, are correlated in these valence bases with no counterpoise correction, which overbinds their saddles and complexes (by up to 26 kJ/mol, or 39%, in a few tests in MP2).", "thermal_terms": "Ideal gases at 1 bar, of rigid rotors with unscaled harmonic vibrations, each in one conformer. The entropy of modes under about 100 cm⁻¹ is damped by Grimme's formula. All the methods share these terms.", "rates": "Transition-state theory from the free reactants over each saddle, with Eckart's tunnelling. That is in series with their meeting, as hard spheres 5 Å across, and with the products' parting, by detailed balance with such a meeting (or for a single product, with its falling apart at kT/h). They're forward rates, in the limit of high pressure, with any complex in a steady state. An error of 10 kJ/mol changes one eightfold at 300 °C. The shared entropies' error can be tenfold too, and isn't in the spread."}, "known_errors": ["Against measurements on small molecules, ωB97M-V missed three of our five marks. Its reaction enthalpies are off by 7 kJ/mol on average (8%) in 27 cases with no transition metal, which passed, and by 20 (24%) in 14 with one, which missed. Its 16 rates of abstraction are off threefold on average, which passed. Its 12 other rates are off twentyfold, and their changes between like cases by 106%, which missed. The worst are its only two of transition metals: Ti(NMe2)4 with NH3 is ten million times too slow, for no known reason, and Fe(CO)4 with H2, which changes spin, 20,000 times too fast. Its 20 activation energies are off by 7 kJ/mol (42%), which missed. In that order CCSD(T), which lacks that Ti case, is off by 6%, 16%, elevenfold, eightfold and 21%. Four more cases have no calculated rate. Nearly all the rates are of silanes and germanes, and none is of Mo, W, Ru, Rh or Ir, nor of an exchange between centres, a silylation, an addition to an oxo or a transfer of O.", "In 47 random cases with a rate, most of them small, a separate search from other random starts gave one over ten times higher in 1 (2%), by 300,000 times, and over ten times lower in 2.", "DFT refines only the potential's lowest saddle for a stage, unless that fails. "], "molecules": {"Ru(C6H6)": {"repeated": "So it was repeated in ωB97X-V, which gave any structure and vibrations here. ", "spin": "triplet", "other_spins_over_it_kJ_mol": {"singlet, as one determinant that mixes spins (⟨S²⟩ is 1.01 in ωB97M-V), so the pure spin's gap can be twice this": {"ωB97M-V": 33.9, "PW6B95-D3(BJ)": 31.0, "PBE0-D3(BJ)": 33.7, "r²SCAN-D4": 37.4}}, "charges_e": ["Ru +0.20"], "dipole_D": 0.64, "symmetry_number": 6}, "SiH2Cl2": {"spin": "singlet", "reacting_bonds": ["Si–H 1.47 Å, order 0.94"], "charges_e": ["Si +0.35"], "dipole_D": 1.23, "symmetry_number": 2}, "RuH(SiHCl2)(C6H6)": {"spin": "singlet", "reacting_bonds": ["Ru–Si 2.22 Å, order 0.98", "Ru–H 1.61 Å, order 0.76"], "charges_e": ["Ru +0.17"], "dipole_D": 4.27, "symmetry_number": 1}}, "the_parted_bond_in_the_product": "Si–H 2.23 Å, order 0.17", "reaction_enthalpy_at_298_K_kJ_mol": {"ωB97M-V": -239.9, "PW6B95-D3(BJ)": -241.6, "PBE0-D3(BJ)": -247.2, "r²SCAN-D4": -269.5, "CCSD(T)": -263.0, "range": "29.6 kJ/mol, 12% of their mean size", "signs": "agree"}, "of_which_zero_point_kJ_mol": 7.5, "reaction_entropy_at_298_K_J_mol_K": -170.3, "ωB97M-V_reaction_free_energy_at_1_bar_kJ_mol": {"100 °C": -175.7, "200 °C": -157.7, "300 °C": -139.9, "400 °C": -122.1}, "paths": [{"whole_spin": "singlet", "tries": 86, "path": "The lowest found. A lower one may exist.", "stages": [{"no_barrier": "On the potential the free reactants can fall together into the product with no barrier. ωB97X-D3(BJ) single points at 20 places on that approach, from +39 to -260 kJ/mol over those molecules in their lowest spins, show none over 4 kJ/mol, though one between two of them wouldn't show, and that functional and basis tend to bind more than ωB97M-V does."}]}, {"whole_spin": "triplet", "tries": 88, "path": "The lowest found. A lower one may exist.", "stages": [{"no_barrier": "On the potential the free reactants can fall together into the product with no barrier. ωB97X-D3(BJ) single points at 20 places on that approach, from -22 to -158 kJ/mol over those molecules in their lowest spins, show none over 4 kJ/mol, though one between two of them wouldn't show, and that functional and basis tend to bind more than ωB97M-V does."}]}], "rates": {"whole_spin": "singlet", "no_saddle": "The methods enter only by the reaction's free energy, so their agreement says nothing of the rate's error.", "°C": [100, 200, 300, 400], "log10_rate_constant_cm3_per_molecule_and_s": {"hard spheres": [-9.6, -9.5, -9.5, -9.4]}, "ωB97M-V_log10_chance_per_collision": [0.0, 0.0, 0.0, 0.0], "ωB97M-V_limited_at_300_°C_by": "the reactants' meeting, so this is only a ceiling, and the need to line up can make the real rate far lower"}, "doubts": ["A single product has to lose its energy in collisions, so at a reactor's low pressure the rate can be far lower, or the product may fall apart in another way.", "Some of these results are doubtful; see the notes after them."], "notes_on_the_results": {"doubts": ["In ωB97X-D3(BJ) RuH(SiHCl2)(C6H6) has a singlet form at least 16 kJ/mol lower, in which one Si–H bond has parted, so it may not last.", "The rate is the singlet path's, which the reactants in their lowest spins can reach only by a change of spin. That crossing wasn't calculated, and can make it far slower.", "In the product an atom bridges the metal and a Si (Si–Cl 2.17 Å, order 0.81), which its formula doesn't show."]}, "run_times": ["search over shapes, conformers and spins, with the learned potential OrbMol-v2, 3 runs (5 to 18 atoms): 13 to 138 s each on 4 vCPUs (AMD EPYC, Intel Xeon).", "ωB97X-D3(BJ) relaxations and vibrations, and single points in four functionals, in PySCF, 2 runs (13 to 18 atoms): 1,203 to 3,368 s each on 8 vCPUs (AMD EPYC).", "ωB97X-D3(BJ) relaxations and vibrations, and single points in four functionals, in PySCF (5 atoms): 66 s on 4 vCPUs (AMD EPYC).", "search for a reaction's path, with the learned potential OrbMol-v2, 2 runs (18 atoms): 349 to 424 s each on 16 vCPUs (AMD EPYC).", "ωB97X-D3(BJ) single points along a path, in PySCF, 2 runs (18 atoms): 2,027 to 4,456 s each on 8 vCPUs (AMD EPYC).", "ωB97X-D3(BJ) relaxation of a complex, its vibrations, and single points in four functionals, in PySCF (18 atoms): 2,974 s on 8 vCPUs (AMD EPYC).", "ωB97X-V relaxation of a complex, its vibrations, and single points in four functionals, in PySCF (18 atoms): 2,650 s on 32 vCPUs (Intel Xeon).", "ωB97X-V relaxations and vibrations, and single points in four functionals, in PySCF (13 atoms): 893 s on 16 vCPUs (AMD EPYC).", "CCSD(T) in a triple-zeta basis, and MP2 in that and a quadruple-zeta one, in PySCF, 2 runs (13 to 18 atoms): 6,505 to 8,299 s each on 32 vCPUs (AMD EPYC, Intel Xeon).", "CCSD(T) in a triple-zeta basis, and MP2 in that and a quadruple-zeta one, in PySCF (5 atoms): 63 s on 4 vCPUs (AMD EPYC).", "ωB97X-D3(BJ) relaxations and vibrations, and single points in four functionals, in PySCF (18 atoms): 1,007 s on 16 vCPUs (AMD EPYC)."]}